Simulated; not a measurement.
{"subject": "a clean grain boundary", "material": "CoSi2 (fluorite)", "boundary": "Σ7 (321)[-111] symmetric tilt boundary", "method": "Plane-wave PAW DFT in our DFT code, at 0 K, without vibrations or spin–orbit coupling. The cell is a periodic bicrystal of 102 atoms, with two equivalent boundaries about 12 Å apart. r²SCAN relaxed its atoms (to 0.01 eV/Å, from a shaken start in place of the program's test for saddles) and its third vector, with the other two held at r²SCAN's bulk lattice. The boundary's energy is the bicrystal's excess over the perfect crystal, on the same k-points in the plane. The work of separation is the energy to part one boundary into two faces in the same repeat, so it has no plastic work and no larger reconstruction. The faces are as the cut leaves them, and may keep part of the boundary. r²SCAN relaxed the faces on a coarser mesh, and their energy is on the bicrystal's. The values in PBEsol and RPBE are single points on r²SCAN's structures, scaled evenly to each method's own bulk volume. The bicrystal's mesh has 60 k-points, a Gaussian smearing of 0.15 eV is extrapolated to none, and the smooth cutoff's middle is 510 eV in r²SCAN, 450 eV in PBEsol and 450 eV in RPBE. The search for lower electronic states was on for these energies.", "search": "Potentials only proposed the structures. 2,411 trials, many with annealing, varied the grains' slide and the boundary's number of atoms, in repeats of up to 2 coincidence cells, at the crystal's own composition. Most ran on the learned potential NEP89, and the learned potential PET-MAD ranked the best. The first two searches, which were independent, ended on the same energy. r²SCAN relaxed 5 candidates, and this is the lowest that ended soundly, or the simplest within 0.003 J/m² plus 0.7% of it. The cut is the weakest that the potential found among 97 flat and wavy ones.", "lab_check": "Our energies of conducting compounds' boundaries have no lab check, as we found no usable measurement.", "our_tests": "These are of samples from all our crystals. Of 62 boundaries searched again, about three times as long and from other seeds, 4 fell by 3 to 5% in energy and no other by over 1%. In 30, grains 1.7 times as thick changed the energy by 1.3% on average (at most 6.5%), and the excess volume by 0.03 Å (10% of its mean). Relaxing 13 again, with no symmetry and the program's own tolerances and test for saddles, left 12 within 0.5%, while one grain of the other transformed. On six, VASP's r²SCAN was within 3% of our DFT code's in the work of separation, and in the energy within 4%, or 0.003 J/m² for a twin of 0.02.", "doubts": ["Its work of separation is an upper bound, as a larger repeat or a further search may find a weaker cut.", "Some of these results are doubtful; see the notes after them."], "geometry": {"relation": "The upper grain is the lower one turned by 180° about the boundary's normal.", "disorientation_deg": 38.2, "lower_grain's_directions": {"x": "[-111]", "y": "[1-45]"}, "r²SCAN_lattice_constants_A": [5.316, 5.316, 5.316], "in_series": ["symmetric tilt about [-111], at 38.2° (the tilt angle, which is 0° on (110))", "symmetric tilt about [11-2], at 135.6° (the tilt angle, which is 0° on (1-10))"]}, "boundary_energy_J_m2": {"r²SCAN": 1.311, "PBEsol": 1.2, "RPBE": 1.052}, "work_of_separation_J_m2": {"r²SCAN": 2.52, "PBEsol": 2.72, "RPBE": 2.0}, "agreement": "The methods agree on the sign of the boundary's energy, and span 20% of r²SCAN's value. The methods agree on the sign of the work of separation, and span 29% of r²SCAN's value.", "r²SCAN_form": {"about": "A bond joins unlike atoms within 2.88 Å, so any between like atoms go uncounted. An atom is disturbed if its nearest shells, of twelve or more atoms, lie, as a root mean square, over a tenth of the shortest bond from their places in either grain. A hole's radius is the distance from its middle to the nearest nucleus. Counts are for one boundary.", "excess_volume_A3_per_A2": 0.16, "repeat_in_coincidence_cells": 1, "repeat's_area_A2": 52.9, "the_boundary's_plane_is": "no mirror or glide plane", "disturbed_atoms_per_nm2": 56.8, "net_bonds_missing_per_nm2": 5.7, "bonds_cut_in_separation_per_nm2": 20.8, "shortest_distances_A": {"bicrystal": {"Co–Co": 2.63, "Co–Si": 2.2, "Si–Si": 2.28}, "bulk": {"Co–Co": 3.76, "Co–Si": 2.3, "Si–Si": 2.66}}, "roomiest_hole's_radius_A": {"bicrystal": 2.34, "bulk": 2.3}}, "r²SCAN_sites": {"about": "The 12 most disturbed of the boundary's unlike sites, and then the bulk's.", "columns": ["element", "height_over_the_boundary_A", "in_each_repeat", "bonds", "shortest_bond_A", "mean_bond_A", "voronoi_volume_A3", "bader_charge_e"], "rows": [["Co", 0.34, 1, 7, 2.33, 2.44, 12.3, -0.26], ["Si", 1.15, 1, 4, 2.22, 2.38, 13.8, 0.4], ["Si", 0.38, 1, 3, 2.29, 2.43, 15.9, 0.23], ["Co", -0.4, 1, 7, 2.22, 2.31, 11.8, -0.81], ["Si", 0.16, 1, 4, 2.22, 2.36, 13.3, 0.23], ["Si", -0.64, 1, 3, 2.2, 2.27, 13.1, 0.37], ["Co", 0.98, 1, 8, 2.22, 2.34, 10.9, -0.94], ["Si", 2.19, 1, 3, 2.22, 2.24, 13.3, 0.39], ["Si", 1.24, 1, 4, 2.23, 2.29, 13.9, 0.48], ["Si", -0.45, 1, 4, 2.24, 2.31, 13.0, 0.36], ["Co", 1.96, 1, 7, 2.23, 2.28, 11.7, -1.1], ["Si", 1.87, 1, 4, 2.24, 2.28, 13.1, 0.55], ["Co", "bulk", null, 8, 2.3, 2.3, 10.6, -1.16], ["Si", "bulk", null, 4, 2.3, 2.3, 13.5, 0.58]]}, "r²SCAN_other_forms": [{"repeat_in_coincidence_cells": 1, "boundary_energy_J_m2": 1.316, "excess_volume_A3_per_A2": 0.18}, {"repeat_in_coincidence_cells": 2, "boundary_energy_J_m2": 1.376, "excess_volume_A3_per_A2": 0.12}], "r²SCAN_structure": {"about": "The relaxed bicrystal, in Cartesian Å. One boundary lies at z = 12.24, and the other at about 0.", "cell": [[6.138, 5.741, 0.0], [-3.069, 5.741, 0.0], [0.0, 0.0, 24.48]], "atoms": ["Si 5.16 5.10 0.16", "Co 2.78 5.03 0.34", "Si -0.37 5.98 0.38", "Co 1.83 2.38 0.98", "Si 0.95 8.49 1.15", "Si -0.49 2.47 1.24", "Si 1.15 4.35 1.87", "Co -1.09 4.49 1.96", "Si 2.84 10.13 2.19", "Co 4.88 6.41 2.41", "Si 2.63 6.31 2.48", "Si -1.97 6.54 2.55", "Co 1.87 8.40 3.18", "Si 2.61 2.71 3.27", "Si 4.20 8.42 3.29", "Si 4.14 4.77 3.96", "Co 1.84 4.75 4.00", "Si -0.43 4.76 4.08", "Si -0.46 1.05 4.63", "Co -1.22 6.83 4.67", "Si 1.10 6.81 4.70", "Si 2.61 8.83 5.38", "Co -1.23 3.08 5.41", "Si 1.08 3.12 5.44", "Co 4.93 5.17 6.05", "Si 2.62 5.17 6.11", "Si -1.97 5.17 6.12", "Si -0.46 7.22 6.81", "Si 4.16 7.20 6.84", "Co 1.85 7.21 6.85", "Si 1.06 9.27 7.46", "Si -0.47 3.51 7.54", "Co 1.83 3.54 7.55", "Si 5.70 5.58 8.17", "Co -1.20 5.59 8.27", "Si 1.11 5.59 8.31", "Si 1.09 1.90 8.96", "Si 2.61 7.60 8.97", "Co 4.93 7.61 9.01", "Co 1.84 9.66 9.55", "Si -2.00 3.94 9.63", "Si 2.60 3.92 9.66", "Si 4.15 5.95 10.28", "Si -0.45 5.99 10.34", "Co 1.91 5.97 10.56", "Si -0.48 2.38 11.05", "Si 1.09 8.09 11.06", "Co 1.82 2.29 11.15", "Si 2.48 10.15 11.60", "Si 0.96 4.36 11.79", "Co -1.37 4.36 11.84", "Si -2.09 6.39 12.40", "Co 0.29 6.45 12.58", "Si 3.44 5.50 12.62", "Co 1.24 9.10 13.22", "Si 2.12 2.99 13.39", "Si 3.56 9.01 13.48", "Si 1.92 7.13 14.11", "Co 4.16 6.99 14.20", "Si 0.23 1.35 14.43", "Co -1.81 5.07 14.65", "Si 0.44 5.17 14.72", "Si 5.04 4.95 14.79", "Co 1.20 3.08 15.42", "Si 0.46 8.77 15.51", "Si -1.13 3.06 15.53", "Si -1.07 6.71 16.20", "Co 1.23 6.73 16.24", "Si 3.49 6.72 16.32", "Si 3.53 10.43 16.87", "Co 4.29 4.66 16.91", "Si 1.97 4.67 16.94", "Si 0.46 2.65 17.62", "Co 4.30 8.40 17.65", "Si 1.99 8.36 17.68", "Co -1.86 6.32 18.29", "Si 0.45 6.31 18.35", "Si 5.04 6.31 18.36", "Si 3.53 4.26 19.05", "Si -1.09 4.28 19.08", "Co 1.22 4.28 19.09", "Si 2.01 2.21 19.70", "Si 3.54 7.97 19.78", "Co 1.24 7.94 19.79", "Si -2.63 5.91 20.41", "Co 4.27 5.89 20.51", "Si 1.96 5.89 20.55", "Si 1.98 9.58 21.20", "Si 0.46 3.89 21.21", "Co -1.86 3.87 21.25", "Co 1.23 1.83 21.79", "Si 5.07 7.55 21.87", "Si 0.47 7.56 21.90", "Si -1.08 5.53 22.52", "Si 3.52 5.49 22.58", "Co 1.16 5.51 22.80", "Si 3.55 9.10 23.29", "Si 1.98 3.39 23.30", "Co 1.25 9.19 23.39", "Si 0.58 1.34 23.84", "Si 2.11 7.12 24.03", "Co 4.43 7.12 24.08"]}, "notes_on_the_results": {"doubts": ["So one of another composition may be lower."]}, "run_times": ["search for the boundary's low forms, on the learned potential NEP89 (in LAMMPS) and the learned potential PET-MAD, 4 runs: 583 to 1,516 s each on 16 vCPUs (AMD EPYC).", "r²SCAN relaxation of the bulk, in our DFT code (3 atoms): 19 s on 16 vCPUs (AMD EPYC).", "r²SCAN relaxation of one form of the boundary, with single points of it and of the perfect crystal, in our DFT code, 3 runs (102 atoms): 441 to 504 s each on 16 vCPUs (AMD EPYC).", "r²SCAN relaxation of one form of the boundary, with single points of it and of the perfect crystal, in our DFT code, 2 runs (210 atoms): 568 to 821 s each on 32 vCPUs (AMD EPYC, Intel Xeon).", "r²SCAN single points of the bicrystal and the perfect crystal, in our DFT code, 3 runs (102 to 210 atoms): 472 to 1,325 s each on 32 vCPUs (AMD EPYC, Intel Xeon).", "search for the weakest cut, on the learned potential PET-MAD (102 atoms): 143 s on 16 vCPUs (AMD EPYC).", "r²SCAN relaxation and single point of the cleaved cell, in our DFT code (102 atoms): 2,312 s on 32 vCPUs (Intel Xeon).", "PBEsol relaxation of the bulk, in our DFT code (3 atoms): 15 s on 16 vCPUs (AMD EPYC).", "PBEsol single points of the bicrystal and the perfect crystal, in our DFT code (102 atoms): 409 s on 16 vCPUs (AMD EPYC).", "PBEsol single point of the cleaved cell, in our DFT code (102 atoms): 196 s on 32 vCPUs (AMD EPYC).", "RPBE relaxation of the bulk, in our DFT code (3 atoms): 15 s on 16 vCPUs (AMD EPYC).", "RPBE single points of the bicrystal and the perfect crystal, in our DFT code (102 atoms): 749 s on 16 vCPUs (AMD EPYC).", "RPBE single point of the cleaved cell, in our DFT code (102 atoms): 213 s on 32 vCPUs (AMD EPYC)."]}